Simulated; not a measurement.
{"reaction": "MoO2Br2 + GeH4 → Mo(GeH3O)(OH)Br2", "what": "[3+2] addition in the gas: the H–GeH3 bond of GeH4 splits between two oxo ligands, which reduces the Mo.", "about": "One reaction of two uncharged molecules in the gas. The first is a precursor for atomic layer or chemical vapour deposition, a fragment of one or the product of its earlier exchanges, and the other a co-reactant, etchant, by-product or radical that it may meet. Such reactions run where doses overlap, and are only analogues of those on a surface. The reaction was listed by rule, so the same pair may react faster in another way, and its molecules may never have been made. Each is taken as a monomer, though some, such as BH3 and many of Al's, dimerise. Formulas show which atoms are joined, and no multiple bonds.", "method": {"program": "PySCF 2.15.1, in Gaussian basis sets with density fitting. Elements beyond Kr have scalar-relativistic core potentials, and lighter ones no relativity.", "search": "The learned potential OrbMol-v2 searched each molecule's shapes, conformers and spins. It sought the path from random guesses with the bonds half made, and by drawing the free molecules together, and followed each saddle down on both sides. Isomers of one complex are taken to interconvert freely.", "structures": "The lowest few forms of each molecule and the lowest path's saddles were relaxed in ωB97X-D3(BJ), in def2-TZVP with def2-SVP on C and H. So were that path's intermediates, and the reactants' complex and the deepest one where the potential binds them by over 34 kJ/mol, in one whole spin. That functional also gave the harmonic vibrations (by finite differences), the dipoles, the Mayer bond orders and the Hirshfeld charges, whose free atoms are spherical, spin-restricted Hartree–Fock ones.", "energies": "Single points on those structures in def2-TZVPD, with no counterpoise correction. ωB97M-V is the main method, and each molecule has the spin that is lowest in it. Open shells are unrestricted, and so is a singlet saddle, pair's complex or molecule with a partly filled d shell, where ωB97X-D3(BJ) finds that lower. Those states were tested for stability only in that functional, from which the others start. The d⁰ molecules of Cr, Ru and Os were tested too, unless a doubt says otherwise, but are taken as open shells only where all four functionals prefer that by 8 kJ/mol or more, since exact exchange favours it. Other singlet molecules are restricted and untested. r²SCAN has no exact exchange, and usually puts barriers too low. Spin–orbit coupling is left out, but for the levels of free O, OH and halogen atoms, which are from separate first-order PBE0 runs in our DFT code.", "CCSD(T)": "On restricted Hartree–Fock orbitals with a frozen core, in def2-TZVPP, plus MP2's change on going to def2-QZVPP. It isn't extrapolated to a complete basis. Transition metals' outer s and p shells, and the d shells of Ga to Br and In to I, are correlated in these valence bases with no counterpoise correction, which overbinds their saddles and complexes (by up to 26 kJ/mol, or 39%, in a few tests in MP2).", "thermal_terms": "Ideal gases at 1 bar, of rigid rotors with unscaled harmonic vibrations, each in one conformer. The entropy of modes under about 100 cm⁻¹ is damped by Grimme's formula. All the methods share these terms.", "rates": "Transition-state theory from the free reactants over each saddle, with Eckart's tunnelling. That is in series with their meeting, as hard spheres 5 Å across, and with the products' parting, by detailed balance with such a meeting (or for a single product, with its falling apart at kT/h). They're forward rates, in the limit of high pressure, with any complex in a steady state. An error of 10 kJ/mol changes one eightfold at 300 °C. The shared entropies' error can be tenfold too, and isn't in the spread."}, "known_errors": ["Against measurements on small molecules, ωB97M-V missed three of our five marks. Its reaction enthalpies are off by 7 kJ/mol on average (8%) in 27 cases with no transition metal, which passed, and by 20 (24%) in 14 with one, which missed. Its 16 rates of abstraction are off threefold on average, which passed. Its 12 other rates are off twentyfold, and their changes between like cases by 106%, which missed. The worst are its only two of transition metals: Ti(NMe2)4 with NH3 is ten million times too slow, for no known reason, and Fe(CO)4 with H2, which changes spin, 20,000 times too fast. Its 20 activation energies are off by 7 kJ/mol (42%), which missed. In that order CCSD(T), which lacks that Ti case, is off by 6%, 16%, elevenfold, eightfold and 21%. Four more cases have no calculated rate. Nearly all the rates are of silanes and germanes, and none is of Mo, W, Ru, Rh or Ir, nor of an exchange between centres, a silylation, an addition to an oxo or a transfer of O.", "In 47 random cases with a rate, most of them small, a separate search from other random starts gave one over ten times higher in 1 (2%), by 300,000 times, and over ten times lower in 2.", "DFT refines only the potential's lowest saddle for a stage, unless that fails. "], "molecules": {"MoO2Br2": {"spin": "singlet", "charges_e": ["Mo +0.83"], "dipole_D": 1.25, "symmetry_number": 2}, "GeH4": {"spin": "singlet", "reacting_bonds": ["H–Ge 1.53 Å, order 0.96"], "dipole_D": 0.0, "symmetry_number": 12}, "Mo(GeH3O)(OH)Br2": {"spin": "triplet", "other_spins_over_it_kJ_mol": {"singlet, as one determinant that mixes spins (⟨S²⟩ is 0.94 in ωB97M-V), so the pure spin's gap can be twice this": {"ωB97M-V": 33.4, "PW6B95-D3(BJ)": 30.6, "PBE0-D3(BJ)": 34.1, "r²SCAN-D4": 40.6}}, "reacting_bonds": ["H–O 0.97 Å, order 0.94", "Ge–O 1.81 Å, order 0.83"], "charges_e": ["Mo +0.69", "Ge +0.39"], "dipole_D": 2.79, "symmetry_number": 1}}, "the_parted_bond_in_the_product": "H–Ge 4.90 Å, order 0.00", "reaction_enthalpy_at_298_K_kJ_mol": {"ωB97M-V": -47.2, "PW6B95-D3(BJ)": -26.2, "PBE0-D3(BJ)": -27.5, "r²SCAN-D4": 18.9, "CCSD(T)": 8.2, "range": "66.1 kJ/mol, 258% of their mean size", "signs": "differ"}, "of_which_zero_point_kJ_mol": 12.0, "reaction_entropy_at_298_K_J_mol_K": -112.6, "ωB97M-V_reaction_free_energy_at_1_bar_kJ_mol": {"100 °C": -4.3, "200 °C": 8.0, "300 °C": 20.2, "400 °C": 32.3}, "paths": [{"whole_spin": "singlet", "tries": 192, "path": "The lowest found. A lower one may exist.", "stages": [{"saddle_between": "the reactants' complex and the product, by descents in DFT", "imaginary_mode_cm-1": "886i", "enthalpy_over_the_free_reactants_at_298_K_kJ_mol": {"ωB97M-V": 178.9, "PW6B95-D3(BJ)": 159.0, "PBE0-D3(BJ)": 151.9, "r²SCAN-D4": 152.3, "CCSD(T)": 161.6, "range": "27.0 kJ/mol, 17% of their mean size", "signs": "agree"}, "of_which_zero_point_kJ_mol": -0.2, "entropy_at_298_K_J_mol_K": -146.6, "parting": ["H–Ge 1.92 Å, order 0.35"], "forming": ["H–O 1.14 Å, order 0.58", "Ge–O 2.19 Å, order 0.43"], "other_bonds_between_the_two": ["Mo–Ge 3.47 Å, order 0.30", "Mo–H 2.34 Å, order 0.12"], "charge_on_the_first_reactants_atoms_e": -0.11, "structure_Å": "Mo 0.00 0.00 0.00; Br -0.73 -2.26 -0.02; Br 0.99 0.91 1.96; O -1.23 1.07 -0.65; O 1.01 0.30 -1.36; Ge 0.50 1.63 -3.03; H -0.81 1.46 -1.64; H 1.77 2.44 -2.77; H 0.73 0.47 -4.01; H -0.55 2.58 -3.67"}]}, {"whole_spin": "triplet", "tries": 240, "path": "None was found, which doesn't show that the reaction is slow."}], "rates": {"whole_spin": "singlet", "caution": "Some of these results are doubtful; see the notes after them.", "°C": [100, 200, 300, 400], "log10_rate_constant_cm3_per_molecule_and_s": {"ωB97M-V": [-39.0, -33.6, -30.1, -27.6], "PW6B95-D3(BJ)": [-36.2, -31.4, -28.3, -26.0], "PBE0-D3(BJ)": [-35.2, -30.6, -27.6, -25.5], "r²SCAN-D4": [-35.2, -30.7, -27.7, -25.5], "CCSD(T)": [-36.5, -31.7, -28.5, -26.2], "range": [3.8, 3.0, 2.5, 2.1]}, "ωB97M-V_log10_chance_per_collision": [-29.4, -24.1, -20.6, -18.2], "ωB97M-V_limited_at_300_°C_by": "a saddle", "ωB97M-V_tunnelling_factor_at_the_highest_saddle": [1.7, 1.4, 1.2, 1.2], "notes_on_the_results": {"caution": ["The triplet path has no rate, and may lie lower, so the real rate may be far higher than the one given."]}}, "doubts": ["A single product has to lose its energy in collisions, so at a reactor's low pressure the rate can be far lower, or the product may fall apart in another way.", "Some of these results are doubtful; see the notes after them."], "notes_on_the_results": {"doubts": ["The rate is the singlet path's, which the products in their lowest spins can reach only by a change of spin. That crossing wasn't calculated, and can make it far slower, unless they can first form in that spin at little cost.", "The triplet path has no rate, and may lie lower, so the real rate may be far higher than the one given."]}, "run_times": ["search over shapes, conformers and spins, with the learned potential OrbMol-v2, 3 runs (5 to 10 atoms): 10 to 44 s each on 4 vCPUs (AMD EPYC, Intel Xeon).", "ωB97X-D3(BJ) relaxations and vibrations, and single points in four functionals, in PySCF, 2 runs (5 to 10 atoms): 280 to 8,732 s each on 8 vCPUs (AMD EPYC).", "ωB97X-D3(BJ) relaxations and vibrations, and single points in four functionals, in PySCF (5 atoms): 24 s on 4 vCPUs (AMD EPYC).", "search for a reaction's path, with the learned potential OrbMol-v2, 4 runs (10 atoms): 261 to 491 s each on 16 vCPUs (AMD EPYC).", "ωB97X-D3(BJ) saddle search and vibrations, and single points in four functionals, in PySCF (10 atoms): 3,309 s on 8 vCPUs (Intel Xeon).", "CCSD(T) in a triple-zeta basis, and MP2 in that and a quadruple-zeta one, in PySCF (10 atoms): 4,247 s on 32 vCPUs (AMD EPYC).", "CCSD(T) in a triple-zeta basis, and MP2 in that and a quadruple-zeta one, in PySCF (5 atoms): 796 s on 8 vCPUs (AMD EPYC).", "CCSD(T) in a triple-zeta basis, and MP2 in that and a quadruple-zeta one, in PySCF (5 atoms): 44 s on 4 vCPUs (AMD EPYC).", "CCSD(T) in PySCF, with no result as it passed its time limit: 24,004 s on 32 vCPUs (AMD EPYC).", "CCSD(T) in a triple-zeta basis, and MP2 in that and a quadruple-zeta one, in PySCF (10 atoms): 8,588 s on 60 vCPUs (Intel Xeon)."]}